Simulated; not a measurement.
{"formula": "CuScS2", "space_group": "C2/m", "property": "effective masses", "method": {"name": "r²SCAN without spin–orbit coupling or phonons, as the bare bands' conductivity masses, averaged over each edge's carriers at 300 K", "program": "The DFT code and BoltzTraP2 26.3.1", "known_error": "In our tests against HSE06 with spin–orbit coupling, r²SCAN's mean masses were 8% off for the electrons of 12 semiconductors and 13% off for the holes of nine, which were mostly too light."}, "notes": ["A carrier's mass is the harmonic mean over directions.", "The distance to the next band is the least at one k-point, among the states within 0.1 eV of the edge.", "The remaining notes are on the crystal's structure and ground state.", "r²SCAN puts Cu's and Ag's filled d levels too high, so such a compound's gap is typically 0.6 to 1.1 eV too narrow, and can close."], "caution": "Some of these results are doubtful; see the notes after them.", "values": {"electron_mass_mₑ": 1.1, "electron_masses_by_direction_mₑ": {"at 9° from c": 0.75, "along b": 0.95, "at 9° from the normal to the bc plane": 3.0}, "electron_density_of_states_mass_mₑ": 3.4, "effective_density_of_conduction_states_at_300_K_per_cm3": 1.5e+20, "conduction_bottom_at": "Γ", "distance_to_the_next_conduction_band_eV": 0.21, "hole_mass_mₑ": 0.85, "hole_masses_by_direction_mₑ": {"at 21° from [101]": 0.6, "at 21° from c": 0.94, "along b": 1.3}, "hole_density_of_states_mass_mₑ": 1.3, "effective_density_of_valence_states_at_300_K_per_cm3": 3.6e+19, "valence_top_at": "Γ", "distance_to_the_next_valence_band_eV": 0.0}, "structure": {"cell": {"a": 13.703, "b": 3.73, "c": 6.441, "beta": 118.02}, "sites": [["Cu", "4i", 0.0573, 0, 0.3806], ["Sc", "4i", 0.2522, 0, 0.2557], ["S", "4i", 0.1316, 0, 0.7979], ["S", "4i", 0.3713, 0, 0.7061]], "relaxed_in": "r²SCAN", "starting_structure": "a guess, made by putting other elements into another crystal's structure, and relaxing or resizing it with learned potentials"}, "ground_state": {"method": "r²SCAN", "program": "dft", "energy_above_hull_meV_per_atom": 0, "magnetic_order": "none"}, "notes_on_the_results": {"notes": ["A check of the slopes at some points suggests that the interpolation makes the holes about 8% too heavy."]}, "run_times": {"this_property": ["r²SCAN single point with band energies (8 atoms, 60 k-points, bands at 112 k-points): 14 s on 4 vCPUs (AMD EPYC).", "r²SCAN single point with band energies, 4 runs (8 atoms, 60 k-points): from 7 s (bands at 297 k-points) to 10 s (bands at 260 k-points) on 16 vCPUs (AMD EPYC), summing to 33 s.", "BoltzTraP2, band interpolation and Boltzmann transport (8 atoms, 5 bands, 633 irreducible k-points): 8 s on 4 vCPUs (AMD EPYC).", "Together these used 10 vCPU-minutes."]}}